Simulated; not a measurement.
{"subject": "Diffusion of Cu in place of Ru, with one Ru vacancy, along the Σ9 (221)[1-10] symmetric tilt boundary of RuAl (CsCl type)", "series": ["Vacancies, alone or with a guest, diffusing along the Σ9 (221)[1-10] symmetric tilt boundary of RuAl (CsCl type), in which the moving element changes", "Diffusion of Cu in place of Ru, with one Ru vacancy, along grain boundaries of RuAl (CsCl type), in which the boundary changes"], "method": "Plane-wave PAW r²SCAN, at a cutoff of 450 eV, with no spin–orbit coupling, zero-point energy, tunnelling or entropy. The periodic cell has 144 sites and one defect, 8.9 Å from its images. Its size is fixed, as are the atoms at its second boundary, 12.2 Å away. The perfect crystal's cell has 128 sites, and meshes that are about as dense. The perfect crystal's lowest form was also relaxed in r²SCAN in a cell of 432 sites. That changes its lowest energy by -0.15 eV in r²SCAN, and the segregation energies count from there. PBEsol and RPBE take r²SCAN's change. The perfect crystal's barriers are still the smaller cell's. A learned potential proposed the defect's forms and the hops between them, some of several atoms at once, within about 4.5 Å of the boundary. An optimiser of ours then relaxed on r²SCAN's forces the forms that might be lowest, and the forms and saddles of the lowest routes, aiming at 0.03 eV/Å, on 5 k-points and with a Gaussian smearing of 0.25 eV. Those runs had no spin. It passed by those of the host's hops that the potential, corrected by the case's DFT results, put about 0.3 eV or more under their route's top. Hops in which atoms pass from site to site in a ring round the cell, or that take an antisite about half its width from the rest of the defect, were left out. Each relaxed hop was traced from end to end, in steps that move no atom by more than about 1 Å, so a short one may have no points but its ends and its top. No frequencies were calculated. Each energy is a single point on 30 k-points, with a search for lower electronic states, extrapolated from a smearing of 0.15 eV. There the program solves a few k-points and interpolates to the rest, and the search's trials take a coarser mesh. The other methods are such single points on r²SCAN's deciding structures, on 30 k-points, scaled to their own volume of RuAl: PBEsol (360 eV, lengths × 0.9975) and RPBE (360 eV, lengths × 1.0131). Lengths, charges and moments are r²SCAN's. A route is a chain of hops that carries Cu on without end, at least partly along the named direction, and its migration barrier is its highest point over that defect's lowest form. A guest and its vacancy or extra atom travel together, within about half the cell's width, so routes on which they part are left out. Of the host's atoms only Ru was sent from site to site, so forms and routes with antisites weren't sought, though any that turned up count. They could raise or lower the barrier. Each migration barrier counts from the lowest state in its own cell, so where the boundary binds the mover it can have a higher one than the crystal and still carry more.", "known_errors": "In random cases without a gap, a second search, twice as hard and on another potential, changed the easiest direction's value by 0.03 eV on average (2% of the mean value), and by over 0.1 eV in 4 of 32, and the other direction's by 0.02 eV on average (1% of the mean value), and by over 0.1 eV in 3 of 32. In tests, mostly of metals' grain boundaries, a new search in a cell of about twice the area changed the easiest direction's value by 0.15 eV on average (8% of the mean value), and by over 0.1 eV in 7 of 12, and the other direction's by 0.13 eV on average (6% of the mean value), and by over 0.1 eV in 3 of 11. One ordered boundary or interface at 0 K isn't a real one, which is more disordered and has many routes. ", "lab_check": "Too few measurements could be compared to pass or fail our migration barriers in conducting compounds. The mean error of r²SCAN was 1.56 eV for 3 loosely measured activation energies of guests in films of TiN (205% of their size, with all of ours too high). Such measurements disagree widely, and a film may have open gaps between its grains.", "clean_boundary": {"method": "r²SCAN", "crystal": "CsCl type", "sigma": 9, "disorientation_deg": 38.94, "energy_J_m2": 1.582, "excess_volume_A": 0.28, "work_of_separation_J_m2": 3.98, "roomiest_hole_radius_A": 2.03, "roomiest_hole_radius_in_the_bulk_A": 1.67, "repeat_in_coincidence_cells": 1, "found_by": "A search of 1,009 trials on interatomic potentials, ranked by the learned PET-MAD, varied the grains' slide, the boundary's number of atoms and its repeat, at the crystal's composition. r²SCAN relaxed the lowest candidates, and this is the lowest of those that ended soundly, or the simplest that ties with it. Another form lies within 3% of its energy."}, "in_the_perfect_crystal": [{"defect": "Cu in place of Ru, with one Ru vacancy", "searched": {"PET-MAD": {"starts": 20, "forms": 6, "paths": 9}, "r²SCAN": {"forms": 6, "paths": 5}}, "forms": [{"form": "A", "Cu": {"neighbours_A": {"Al": [2.61, 2.61, 2.61, 2.61, 2.68, 2.68, 2.68, 2.68], "Ru": [2.89, 2.9, 2.9, 2.9, 2.9]}, "next_atom_beyond_those_A": 4.17, "Voronoi_volume_A3": 14.0, "from_the_nearest_Ru_site_A": 0.07, "Bader_charge_e": -0.76}, "emptiest_Ru_site_before_it_was_emptied": {"neighbours_A": {"Al": [2.58, 2.58, 2.58, 2.58, 2.58, 2.58, 2.58, 2.58], "Ru": [2.98, 2.98, 2.98, 2.98, 2.98, 2.98]}, "next_atom_beyond_those_A": 4.22, "Voronoi_volume_A3": 13.3}, "nearest_atom_to_that_site_now_A": 2.6, "Cu_to_that_A": 3.05, "over_the_lowest_form_eV": {"r²SCAN": 0.0}}, {"form": "B", "Cu": {"neighbours_A": {"Al": [2.64, 2.64, 2.64, 2.64, 2.64, 2.64, 2.64, 2.64], "Ru": [2.93, 2.93, 2.93, 2.93, 2.93, 2.93]}, "next_atom_beyond_those_A": 4.22, "Voronoi_volume_A3": 13.7, "from_the_nearest_Ru_site_A": 0.0, "Bader_charge_e": -0.67}, "emptiest_Ru_site_before_it_was_emptied": {"neighbours_A": {"Al": [2.58, 2.58, 2.58, 2.58, 2.58, 2.58, 2.58, 2.58], "Ru": [2.98, 2.98, 2.98, 2.98, 2.98, 2.98]}, "next_atom_beyond_those_A": 4.22, "Voronoi_volume_A3": 13.3}, "nearest_atom_to_that_site_now_A": 2.58, "Cu_to_that_A": 5.97, "over_the_lowest_form_eV": {"r²SCAN": 0.04}}, {"form": "C", "Cu": {"neighbours_A": {"Al": [2.64, 2.64, 2.64, 2.64, 2.64, 2.64, 2.64, 2.64], "Ru": [2.92, 2.93, 2.93, 2.93, 2.93, 2.93]}, "next_atom_beyond_those_A": 4.22, "Voronoi_volume_A3": 13.7, "from_the_nearest_Ru_site_A": 0.0, "Bader_charge_e": -0.71}, "emptiest_Ru_site_before_it_was_emptied": {"neighbours_A": {"Al": [2.58, 2.58, 2.58, 2.58, 2.58, 2.58, 2.58, 2.58], "Ru": [2.98, 2.98, 2.98, 2.98, 2.98, 2.98]}, "next_atom_beyond_those_A": 4.22, "Voronoi_volume_A3": 13.3}, "nearest_atom_to_that_site_now_A": 2.61, "Cu_to_that_A": 7.31, "over_the_lowest_form_eV": {"r²SCAN": 0.07}}, {"form": "D", "Cu": {"neighbours_A": {"Al": [2.63, 2.63, 2.64, 2.64, 2.64, 2.64, 2.64, 2.64], "Ru": [2.91, 2.91, 2.93, 2.94, 2.94, 2.94]}, "next_atom_beyond_those_A": 4.21, "Voronoi_volume_A3": 13.7, "from_the_nearest_Ru_site_A": 0.01, "Bader_charge_e": -0.7}, "emptiest_Ru_site_before_it_was_emptied": {"neighbours_A": {"Al": [2.58, 2.58, 2.58, 2.58, 2.58, 2.58, 2.58, 2.58], "Ru": [2.98, 2.98, 2.98, 2.98, 2.98, 2.98]}, "next_atom_beyond_those_A": 4.22, "Voronoi_volume_A3": 13.3}, "nearest_atom_to_that_site_now_A": 2.58, "Cu_to_that_A": 4.21, "over_the_lowest_form_eV": {"r²SCAN": 0.08}}], "main_hops": [{"hop": 1, "between_forms": ["A", "A"], "atoms_that_move_A": [["Cu", 3.12]], "Cu_at_the_top": {"neighbours_A": {"Al": [2.37, 2.37, 2.37, 2.37]}, "next_atom_beyond_those_A": 3.28, "Voronoi_volume_A3": 17.9, "Bader_charge_e": -0.85}, "top_over_its_two_ends_eV": {"r²SCAN": [1.79, 1.79]}, "top_over_the_lowest_form_eV": {"r²SCAN": 1.79}}, {"hop": 2, "between_forms": ["one that isn't listed", "D"], "atoms_that_move_A": [["Ru", 2.99]], "Ru_at_the_top": {"neighbours_A": {"Al": [2.38, 2.38, 2.38, 2.38]}, "next_atom_beyond_those_A": 3.29, "Voronoi_volume_A3": 17.6, "Bader_charge_e": -1.58}, "top_over_the_lowest_form_eV": {"r²SCAN": 2.25}}, {"hop": 3, "between_forms": ["A", "D"], "atoms_that_move_A": [["Ru", 2.94]], "Ru_at_the_top": {"neighbours_A": {"Al": [2.37, 2.37, 2.39, 2.39]}, "next_atom_beyond_those_A": 3.24, "Voronoi_volume_A3": 17.7, "Bader_charge_e": -1.61}, "top_over_its_two_ends_eV": {"r²SCAN": [2.27, 2.19]}, "top_over_the_lowest_form_eV": {"r²SCAN": 2.27}}], "lowest_route_in_any_direction": {"hops_in_a_repeat": 7, "repeat_A": 2.98, "highest_hop": 3, "migration_barrier_eV": {"r²SCAN": 2.27, "PBEsol": 2.35, "RPBE": 2.11}}}], "at_the_boundary": [{"defect": "Cu in place of Ru, with one Ru vacancy", "searched": {"PET-MAD": {"starts": 85, "forms": 78, "paths": 224}, "r²SCAN": {"forms": 20, "paths": 12, "further_tops_looked_at": 4}}, "forms": [{"form": "A", "Cu": {"height_A": 3.17, "neighbours_A": {"Al": [2.59, 2.62, 2.64, 2.64, 2.65, 2.69, 2.69], "Ru": [2.74, 2.74, 2.85, 2.85, 2.92]}, "next_atom_beyond_those_A": 3.59, "Voronoi_volume_A3": 14.7, "from_the_nearest_Ru_site_A": 0.24, "Bader_charge_e": -0.57}, "emptiest_Ru_site_before_it_was_emptied": {"height_A": 2.19, "neighbours_A": {"Al": [2.34, 2.51, 2.51, 2.56, 2.56, 2.56, 2.58, 3.03], "Ru": [2.89, 2.98, 2.98, 3.11, 3.12, 3.12]}, "next_atom_beyond_those_A": 4.07, "Voronoi_volume_A3": 13.3}, "nearest_atom_to_that_site_now_A": 2.02, "Cu_to_that_A": 3.0, "over_the_lowest_form_eV": {"r²SCAN": 0.0}}, {"form": "B", "Cu": {"height_A": 3.12, "neighbours_A": {"Al": [2.63, 2.63, 2.66, 2.67, 2.67, 2.68, 2.7], "Ru": [2.73, 2.78, 2.83, 2.91, 2.92, 2.95]}, "next_atom_beyond_those_A": 3.45, "Voronoi_volume_A3": 14.3, "from_the_nearest_Ru_site_A": 0.19}, "emptiest_Ru_site_before_it_was_emptied": {"height_A": 2.19, "neighbours_A": {"Al": [2.34, 2.51, 2.51, 2.56, 2.56, 2.56, 2.58, 3.03], "Ru": [2.89, 2.98, 2.98, 3.11, 3.12, 3.12]}, "next_atom_beyond_those_A": 4.07, "Voronoi_volume_A3": 13.3}, "nearest_atom_to_that_site_now_A": 2.03, "Cu_to_that_A": 6.72, "over_the_lowest_form_eV": {"r²SCAN": 0.03}}, {"form": "C", "Cu": {"height_A": 3.14, "neighbours_A": {"Al": [2.59, 2.65, 2.65, 2.66, 2.68, 2.71, 2.71], "Ru": [2.71, 2.71, 2.78, 2.85, 2.85]}, "next_atom_beyond_those_A": 3.49, "Voronoi_volume_A3": 14.4, "from_the_nearest_Ru_site_A": 0.22, "Bader_charge_e": -0.52}, "emptiest_Ru_site_before_it_was_emptied": {"height_A": 4.17, "neighbours_A": {"Al": [2.52, 2.55, 2.56, 2.56, 2.58, 2.6, 2.6, 2.61], "Ru": [2.95, 2.95, 2.97, 2.98, 2.98, 3.07]}, "next_atom_beyond_those_A": 4.12, "Voronoi_volume_A3": 13.2}, "nearest_atom_to_that_site_now_A": 2.52, "Cu_to_that_A": 3.08, "over_the_lowest_form_eV": {"r²SCAN": 0.48}}, {"form": "D", "Cu": {"height_A": 4.19, "neighbours_A": {"Al": [2.55, 2.62, 2.62, 2.64, 2.65, 2.69, 2.69, 2.69], "Ru": [2.85, 2.86, 2.86, 2.86, 2.88]}, "next_atom_beyond_those_A": 4.15, "Voronoi_volume_A3": 13.9, "from_the_nearest_Ru_site_A": 0.08, "Bader_charge_e": -0.7}, "emptiest_Ru_site_before_it_was_emptied": {"height_A": 2.94, "neighbours_A": {"Al": [2.52, 2.61, 2.61, 2.66, 2.66, 2.69, 2.7, 3.02], "Ru": [2.75, 2.75, 2.89, 3.07, 3.09, 3.09]}, "next_atom_beyond_those_A": 4.18, "Voronoi_volume_A3": 14.0}, "nearest_atom_to_that_site_now_A": 2.44, "Cu_to_that_A": 3.14, "over_the_lowest_form_eV": {"r²SCAN": 0.55}}, {"form": "E", "Cu": {"height_A": 1.24, "neighbours_A": {"Al": [2.47, 2.52, 2.56, 2.73, 2.75, 2.81, 2.81], "Ru": [2.52, 2.75, 2.8, 2.83, 3.11]}, "next_atom_beyond_those_A": 3.97, "Voronoi_volume_A3": 14.0, "from_the_nearest_Ru_site_A": 0.08, "Bader_charge_e": -0.67}, "emptiest_Ru_site_before_it_was_emptied": {"height_A": 1.27, "neighbours_A": {"Al": [2.5, 2.5, 2.57, 2.68, 2.68, 2.77, 2.77], "Ru": [2.53, 2.75, 2.75, 2.95, 3.11]}, "next_atom_beyond_those_A": 3.95, "Voronoi_volume_A3": 13.8}, "nearest_atom_to_that_site_now_A": 2.26, "Cu_to_that_A": 4.92, "over_the_lowest_form_eV": {"r²SCAN": 0.6}}, {"form": "F", "Cu": {"height_A": 1.25, "neighbours_A": {"Al": [2.45, 2.5, 2.57, 2.72, 2.78, 2.8, 2.91], "Ru": [2.51, 2.74, 2.77, 2.85, 3.22]}, "next_atom_beyond_those_A": 3.92, "Voronoi_volume_A3": 14.2, "from_the_nearest_Ru_site_A": 0.07, "Bader_charge_e": -0.69}, "emptiest_Ru_site_before_it_was_emptied": {"height_A": 1.27, "neighbours_A": {"Al": [2.5, 2.5, 2.57, 2.68, 2.68, 2.77, 2.77], "Ru": [2.53, 2.75, 2.75, 2.95, 3.11]}, "next_atom_beyond_those_A": 3.95, "Voronoi_volume_A3": 13.8}, "nearest_atom_to_that_site_now_A": 2.3, "Cu_to_that_A": 4.21, "over_the_lowest_form_eV": {"r²SCAN": 0.64}}, {"form": "G", "Cu": {"height_A": 1.26, "neighbours_A": {"Al": [2.44, 2.49, 2.56, 2.71, 2.73, 2.73, 2.79], "Ru": [2.52, 2.74, 2.76, 2.88]}, "next_atom_beyond_those_A": 3.21, "Voronoi_volume_A3": 13.8, "from_the_nearest_Ru_site_A": 0.05, "Bader_charge_e": -0.78}, "emptiest_Ru_site_before_it_was_emptied": {"height_A": 1.27, "neighbours_A": {"Al": [2.5, 2.5, 2.57, 2.68, 2.68, 2.77, 2.77], "Ru": [2.53, 2.75, 2.75, 2.95, 3.11]}, "next_atom_beyond_those_A": 3.95, "Voronoi_volume_A3": 13.8}, "nearest_atom_to_that_site_now_A": 2.28, "Cu_to_that_A": 4.24, "over_the_lowest_form_eV": {"r²SCAN": 0.67}}, {"form": "H", "Cu": {"height_A": 1.24, "neighbours_A": {"Al": [2.46, 2.5, 2.56, 2.7, 2.71, 2.79, 2.83], "Ru": [2.54, 2.74, 2.85, 2.86, 3.1]}, "next_atom_beyond_those_A": 3.9, "Voronoi_volume_A3": 14.0, "from_the_nearest_Ru_site_A": 0.09, "Bader_charge_e": -0.71}, "emptiest_Ru_site_before_it_was_emptied": {"height_A": 2.94, "neighbours_A": {"Al": [2.52, 2.61, 2.61, 2.66, 2.66, 2.69, 2.7, 3.02], "Ru": [2.75, 2.75, 2.89, 3.07, 3.09, 3.09]}, "next_atom_beyond_those_A": 4.18, "Voronoi_volume_A3": 14.0}, "nearest_atom_to_that_site_now_A": 2.49, "Cu_to_that_A": 4.74, "over_the_lowest_form_eV": {"r²SCAN": 0.74}}, {"form": "I", "Cu": {"height_A": 4.16, "neighbours_A": {"Al": [2.55, 2.59, 2.63, 2.63, 2.64, 2.66, 2.66, 2.67], "Ru": [2.86, 2.88, 2.89, 2.9, 2.93, 3.07]}, "next_atom_beyond_those_A": 4.13, "Voronoi_volume_A3": 13.5, "from_the_nearest_Ru_site_A": 0.01, "Bader_charge_e": -0.7}, "emptiest_Ru_site_before_it_was_emptied": {"height_A": 4.17, "neighbours_A": {"Al": [2.52, 2.55, 2.56, 2.56, 2.58, 2.6, 2.6, 2.61], "Ru": [2.95, 2.95, 2.97, 2.98, 2.98, 3.07]}, "next_atom_beyond_those_A": 4.12, "Voronoi_volume_A3": 13.2}, "nearest_atom_to_that_site_now_A": 2.47, "Cu_to_that_A": 4.21, "over_the_lowest_form_eV": {"r²SCAN": 0.84}}, {"form": "J", "Cu": {"height_A": 4.14, "neighbours_A": {"Al": [2.55, 2.61, 2.61, 2.62, 2.63, 2.65, 2.66, 2.68], "Ru": [2.89, 2.89, 2.91, 2.91, 2.94, 3.02]}, "next_atom_beyond_those_A": 4.17, "Voronoi_volume_A3": 13.5, "from_the_nearest_Ru_site_A": 0.04, "Bader_charge_e": -0.73}, "emptiest_Ru_site_before_it_was_emptied": {"height_A": 2.94, "neighbours_A": {"Al": [2.52, 2.61, 2.61, 2.66, 2.66, 2.69, 2.7, 3.02], "Ru": [2.75, 2.75, 2.89, 3.07, 3.09, 3.09]}, "next_atom_beyond_those_A": 4.18, "Voronoi_volume_A3": 14.0}, "nearest_atom_to_that_site_now_A": 2.49, "Cu_to_that_A": 4.25, "over_the_lowest_form_eV": {"r²SCAN": 0.84}}], "main_hops": [{"hop": 1, "between_forms": ["F", "G"], "atoms_that_move_A": [["Cu", 4.23]], "Cu_at_the_top": {"height_A": 1.02, "neighbours_A": {"Al": [2.21, 2.5, 2.75, 2.76], "Ru": [2.37, 2.72]}, "next_atom_beyond_those_A": 3.04, "Voronoi_volume_A3": 16.2, "Bader_charge_e": -0.62}, "top_over_its_two_ends_eV": {"r²SCAN": [1.12, 1.08]}, "top_over_the_lowest_form_eV": {"r²SCAN": 1.75}}, {"hop": 2, "between_forms": ["E", "H"], "atoms_that_move_A": [["Ru", 2.67]], "Ru_at_the_top": {"height_A": 1.77, "neighbours_A": {"Al": [2.43, 2.44, 2.55, 2.75], "Ru": [2.56, 2.78]}, "next_atom_beyond_those_A": 3.07, "Voronoi_volume_A3": 17.6, "Bader_charge_e": -1.28, "moment_muB": 0.53}, "top_over_its_two_ends_eV": {"r²SCAN": [1.17, 1.04]}, "top_over_the_lowest_form_eV": {"r²SCAN": 1.77}}, {"hop": 3, "between_forms": ["C", "D"], "atoms_that_move_A": [["Cu", 3.16]], "Cu_at_the_top": {"height_A": 3.52, "neighbours_A": {"Al": [2.37, 2.38, 2.38, 2.4]}, "next_atom_beyond_those_A": 3.08, "Voronoi_volume_A3": 17.8, "Bader_charge_e": -0.75}, "top_over_its_two_ends_eV": {"r²SCAN": [1.69, 1.62]}, "top_over_the_lowest_form_eV": {"r²SCAN": 2.16}}, {"hop": 4, "between_forms": ["one that isn't listed", "one that isn't listed"], "atoms_that_move_A": [["Ru", 3.04]], "Ru_at_the_top": {"height_A": 3.56, "neighbours_A": {"Al": [2.37, 2.39, 2.4, 2.41]}, "next_atom_beyond_those_A": 3.14, "Voronoi_volume_A3": 18.0, "Bader_charge_e": -1.49}, "top_over_the_lowest_form_eV": {"r²SCAN": 2.86}}, {"hop": 5, "between_forms": ["I", "J"], "atoms_that_move_A": [["Ru", 3.09]], "Ru_at_the_top": {"height_A": 3.55, "neighbours_A": {"Al": [2.37, 2.4, 2.41, 2.41]}, "next_atom_beyond_those_A": 3.16, "Voronoi_volume_A3": 18.0, "Bader_charge_e": -1.48}, "top_over_its_two_ends_eV": {"r²SCAN": [2.04, 2.04]}, "top_over_the_lowest_form_eV": {"r²SCAN": 2.88}}], "lowest_route_along_[1-10]": {"hops_in_a_repeat": 7, "repeat_A": {"[1-10]": 4.22, "[11-4]": 0.0}, "highest_hop": 2, "migration_barrier_eV": {"r²SCAN": 1.77, "PBEsol": 1.89, "RPBE": 1.7}}, "lowest_route_along_[11-4]": {"hops_in_a_repeat": 15, "repeat_A": {"[1-10]": 2.11, "[11-4]": 6.33}, "highest_hop": 5, "migration_barrier_eV": {"r²SCAN": 2.88, "PBEsol": 3.11, "RPBE": 2.76}}}], "result": {"in the perfect crystal": {"migration_barrier_eV": {"r²SCAN": 2.27, "PBEsol": 2.35, "RPBE": 2.11}}, "along [1-10]": {"migration_barrier_eV": {"r²SCAN": 1.77, "PBEsol": 1.89, "RPBE": 1.7}}, "along [11-4]": {"migration_barrier_eV": {"r²SCAN": 2.88, "PBEsol": 3.11, "RPBE": 2.76}}, "segregation_energy_eV_negative_if_bound": {"r²SCAN": -0.76, "PBEsol": -0.85, "RPBE": -0.75}, "easiest_top_over_the_lowest_state_in_the_perfect_crystal_eV": {"r²SCAN": 1.01, "PBEsol": 1.05, "RPBE": 0.95}, "easiest_direction_less_the_perfect_crystal_eV": {"r²SCAN": -0.5, "PBEsol": -0.45, "RPBE": -0.41}, "agreement": "The methods agree on the sign. In r²SCAN, PBEsol and RPBE the migration barrier is lower along the boundary. They span 0.09 eV, or 18% of the largest.", "with_the_segregation_energy_counted": {"about": "That difference plus the segregation energy is the change in the activation energy of the flux that this defect carries, while it's dilute and in equilibrium with the perfect crystal. A strongly bound one soon fills its sites, and then gains less. Another defect may carry more.", "easiest_direction_less_the_perfect_crystal_eV": {"r²SCAN": -1.26, "PBEsol": -1.3, "RPBE": -1.16}, "agreement": "The methods agree on the sign. In r²SCAN, PBEsol and RPBE that flux has a lower activation energy along the boundary. They span 0.14 eV, or 11% of the largest."}, "log10_rates": {"about": "The common logarithm of (kT/h) exp(−E/kT), per second, with that migration barrier as E. The prefactor is assumed, and entropies and correlation are left out, so it may be off by a few powers of ten. It's for a defect that is already there.", "at_100_C": {"easiest direction": {"r²SCAN": -11.0, "PBEsol": -12.6, "RPBE": -10.1, "spread": 2.5}, "perfect crystal": {"r²SCAN": -17.8, "PBEsol": -18.8, "RPBE": -15.6, "spread": 3.2}}, "at_400_C": {"easiest direction": {"r²SCAN": -0.1, "PBEsol": -1.0, "RPBE": 0.4, "spread": 1.4}, "perfect crystal": {"r²SCAN": -3.8, "PBEsol": -4.4, "RPBE": -2.7, "spread": 1.7}}}}, "structures": {"of": "Cu in place of Ru, with one Ru vacancy, at the boundary, relaxed in r²SCAN", "cell_A": [[6.328, 6.328, 0.0], [-6.328, 6.328, 0.0], [0.0, 0.0, 24.4298]], "boundary_at_z_A": 12.21, "symbols": "Al Al Al Al Al Al Al Al Al Al Al Al Ru Ru Ru Ru Ru Ru Ru Ru Ru Al Al Al Al Al Al Al Al Al Al Al Al Al Al Al Al Al Al Al Al Al Al Al Al Al Al Al Al Al Al Al Al Al Al Al Al Al Al Al Al Al Al Al Al Al Al Al Al Al Al Al Al Al Al Al Al Al Al Al Al Ru Ru Ru Ru Ru Ru Ru Ru Ru Ru Ru Ru Ru Ru Ru Ru Ru Ru Ru Ru Ru Ru Ru Ru Ru Ru Ru Ru Ru Ru Ru Ru Ru Ru Ru Ru Ru Ru Ru Ru Ru Ru Ru Ru Ru Ru Ru Ru Ru Ru Ru Ru Ru Ru Ru Ru Ru Ru Ru Ru Ru Cu", "lowest_form_A": [[2.11, 9.14, 0.0], [2.11, 12.05, 0.0], [-0.0, 12.6, 1.67], [-0.0, 12.6, 22.76], [4.22, 2.82, 0.0], [4.22, 5.72, 0.0], [2.11, 6.27, 1.67], [2.11, 6.27, 22.76], [6.33, 9.14, 0.0], [6.33, 12.05, 0.0], [4.22, 12.6, 1.67], [4.22, 12.6, 22.76], [-0.0, 10.54, 0.0], [-0.0, 7.88, 1.26], [-0.0, 7.88, 23.16], [2.11, 4.21, 0.0], [2.11, 1.55, 1.26], [2.11, 1.55, 23.16], [4.22, 10.54, 0.0], [4.22, 7.88, 1.26], [4.22, 7.88, 23.16], [0.0, 9.95, 2.65], [0.0, 7.01, 3.69], [2.1, 10.53, 4.67], [2.1, 7.78, 5.57], [0.0, 11.26, 6.54], [-0.0, 8.4, 7.53], [2.17, 12.0, 8.56], [2.1, 9.0, 9.63], [2.17, 6.33, 10.58], [0.0, 9.86, 12.56], [-0.0, 7.12, 11.94], [2.09, 6.4, 13.84], [2.08, 9.04, 14.86], [2.11, 11.98, 15.9], [0.0, 8.46, 16.81], [0.0, 11.22, 17.78], [2.11, 7.78, 18.86], [2.11, 10.52, 19.78], [0.0, 7.02, 20.74], [0.0, 9.95, 21.77], [2.11, 3.62, 2.66], [2.12, 0.68, 3.69], [4.22, 4.2, 4.67], [4.23, 1.45, 5.57], [2.12, 4.87, 6.67], [2.13, 2.14, 7.59], [4.16, 5.68, 8.56], [4.23, 2.67, 9.63], [4.16, -0.0, 10.58], [2.12, 3.55, 12.0], [2.08, 0.6, 12.22], [4.24, 0.07, 13.84], [4.25, 2.71, 14.86], [4.22, 5.65, 15.89], [2.11, 2.14, 16.86], [2.11, 4.88, 17.75], [4.22, 1.45, 18.86], [4.22, 4.19, 19.78], [2.11, 0.69, 20.74], [2.11, 3.62, 21.78], [4.22, 9.95, 2.66], [4.21, 7.01, 3.69], [6.33, 10.51, 4.65], [6.33, 7.76, 5.56], [4.21, 11.2, 6.67], [4.2, 8.47, 7.59], [6.33, 11.94, 8.54], [6.33, 9.04, 9.57], [6.33, 6.4, 10.55], [4.2, 9.87, 12.0], [4.25, 6.93, 12.22], [6.33, 6.38, 13.9], [6.33, 9.05, 14.84], [6.33, 11.98, 15.88], [4.21, 8.47, 16.86], [4.22, 11.21, 17.76], [6.33, 7.78, 18.87], [6.33, 10.53, 19.78], [4.22, 7.02, 20.74], [4.22, 9.95, 21.77], [2.11, 11.23, 2.19], [2.11, 8.45, 2.95], [0.0, 11.98, 4.13], [-0.0, 9.14, 5.09], [0.0, 6.3, 6.12], [2.05, 9.85, 7.2], [2.08, 7.03, 8.08], [1.92, 11.07, 10.94], [2.13, 8.45, 12.21], [2.16, 11.12, 13.48], [0.0, 7.72, 14.3], [0.0, 10.56, 15.2], [2.1, 7.02, 16.36], [2.11, 9.84, 17.3], [0.0, 6.33, 18.31], [0.0, 9.14, 19.32], [0.0, 11.97, 20.26], [2.11, 8.44, 21.48], [2.11, 11.24, 22.24], [4.22, 4.9, 2.19], [4.22, 2.12, 2.94], [2.11, 5.64, 4.17], [2.12, 2.82, 5.11], [2.12, 0.01, 6.12], [4.28, 3.52, 7.2], [4.25, 0.7, 8.08], [2.1, 4.22, 9.26], [2.11, 1.42, 10.04], [4.41, 4.74, 10.94], [4.2, 2.12, 12.21], [4.17, 4.79, 13.48], [2.12, 1.42, 14.41], [2.1, 4.21, 15.11], [4.22, 0.69, 16.36], [4.22, 3.51, 17.3], [2.11, 0.0, 18.32], [2.11, 2.82, 19.33], [2.11, 5.64, 20.26], [4.22, 2.12, 21.48], [4.22, 4.91, 22.24], [6.33, 11.23, 2.19], [6.33, 8.45, 2.94], [4.22, 11.96, 4.17], [4.2, 9.15, 5.11], [4.21, 6.34, 6.12], [6.33, 9.82, 7.12], [6.33, 7.0, 8.06], [4.23, 10.54, 9.26], [4.22, 7.75, 10.04], [6.33, 11.16, 10.98], [6.33, 8.46, 12.22], [6.33, 11.17, 13.45], [4.21, 7.75, 14.41], [4.23, 10.54, 15.11], [6.33, 7.04, 16.38], [6.33, 9.85, 17.29], [4.22, 6.33, 18.32], [4.22, 9.15, 19.33], [4.22, 11.97, 20.26], [6.33, 8.45, 21.49], [6.33, 11.24, 22.24], [0.0, 10.58, 9.04]], "top_of_the_easiest_route_A": [[2.11, 9.14, 0.0], [2.11, 12.05, 0.0], [0.0, 12.6, 1.67], [0.0, 12.6, 22.76], [4.22, 2.82, 0.0], [4.22, 5.72, 0.0], [2.11, 6.27, 1.67], [2.11, 6.27, 22.76], [6.33, 9.14, 0.0], [6.33, 12.05, 0.0], [4.22, 12.6, 1.67], [4.22, 12.6, 22.76], [0.0, 10.54, 0.0], [0.0, 7.88, 1.26], [0.0, 7.88, 23.16], [2.11, 4.21, 0.0], [2.11, 1.55, 1.26], [2.11, 1.55, 23.16], [4.22, 10.54, 0.0], [4.22, 7.88, 1.26], [4.22, 7.88, 23.16], [0.0, 9.95, 2.65], [0.0, 7.01, 3.68], [2.12, 10.52, 4.64], [2.12, 7.77, 5.56], [0.01, 11.22, 6.63], [0.02, 8.45, 7.56], [2.14, 11.94, 8.56], [2.11, 9.07, 9.54], [2.13, 6.34, 10.57], [0.05, 9.81, 11.64], [-0.01, 6.95, 12.22], [2.03, 6.44, 13.91], [2.06, 9.08, 14.86], [2.13, 11.99, 15.88], [-0.01, 8.42, 16.89], [-0.01, 11.25, 17.85], [2.1, 7.76, 18.86], [2.1, 10.53, 19.8], [-0.01, 7.02, 20.75], [-0.0, 9.95, 21.78], [2.11, 3.62, 2.66], [2.12, 0.68, 3.69], [4.22, 4.2, 4.65], [4.23, 1.45, 5.56], [2.12, 4.88, 6.67], [2.11, 2.14, 7.58], [4.21, 5.6, 8.67], [4.23, 2.79, 9.6], [4.26, 0.11, 10.53], [2.08, 3.49, 12.03], [2.12, 0.6, 12.22], [4.19, 0.01, 13.91], [4.07, 2.68, 14.88], [4.18, 5.61, 15.79], [2.09, 2.12, 16.86], [2.1, 4.9, 17.75], [4.21, 1.44, 18.87], [4.22, 4.2, 19.78], [2.11, 0.69, 20.74], [2.1, 3.62, 21.77], [4.22, 9.95, 2.65], [4.22, 7.01, 3.7], [6.34, 10.52, 4.64], [6.33, 7.77, 5.57], [4.23, 11.23, 6.67], [4.23, 8.46, 7.58], [6.34, 11.98, 8.51], [6.34, 9.02, 9.55], [6.28, 6.35, 10.55], [4.17, 9.9, 12.55], [4.2, 6.93, 12.25], [6.31, 6.58, 13.85], [6.3, 9.11, 14.86], [6.31, 11.98, 15.88], [4.2, 8.46, 16.87], [4.21, 11.22, 17.78], [6.32, 7.76, 18.85], [6.32, 10.51, 19.78], [4.21, 7.01, 20.73], [4.22, 9.95, 21.78], [2.11, 11.23, 2.19], [2.12, 8.44, 2.94], [0.0, 11.97, 4.16], [0.0, 9.14, 5.09], [0.01, 6.33, 6.1], [2.13, 9.84, 7.12], [2.14, 7.02, 8.06], [0.04, 10.56, 9.16], [0.03, 7.75, 10.02], [2.11, 8.45, 12.19], [1.83, 11.13, 13.49], [-0.08, 7.85, 14.4], [-0.62, 10.55, 13.98], [2.1, 7.05, 16.35], [2.09, 9.86, 17.32], [-0.01, 6.31, 18.33], [-0.0, 9.15, 19.33], [-0.01, 11.98, 20.29], [2.11, 8.45, 21.49], [2.11, 11.24, 22.24], [4.22, 4.91, 2.19], [4.22, 2.12, 2.94], [2.12, 5.64, 4.17], [2.12, 2.82, 5.1], [2.12, 0.0, 6.12], [4.23, 3.52, 7.13], [4.22, 0.72, 8.07], [2.09, 4.21, 9.26], [2.12, 1.4, 10.04], [4.23, 4.76, 11.19], [4.23, 2.14, 12.28], [2.07, 1.43, 14.4], [2.1, 4.22, 15.18], [4.22, 0.7, 16.38], [4.22, 3.52, 17.27], [2.1, -0.0, 18.31], [2.11, 2.82, 19.32], [2.1, 5.64, 20.26], [4.21, 2.12, 21.49], [4.21, 4.9, 22.24], [6.33, 11.23, 2.19], [6.34, 8.44, 2.94], [4.22, 11.97, 4.17], [4.23, 9.15, 5.1], [4.22, 6.32, 6.16], [6.33, 9.84, 7.11], [6.34, 7.0, 8.07], [4.25, 10.54, 9.27], [4.2, 7.77, 10.05], [6.26, 11.12, 10.92], [6.29, 8.49, 12.18], [6.35, 11.15, 13.44], [4.18, 7.79, 14.4], [4.15, 10.56, 15.21], [6.29, 6.99, 16.32], [6.32, 9.83, 17.3], [4.21, 6.32, 18.28], [4.21, 9.15, 19.33], [4.22, 11.97, 20.27], [6.32, 8.44, 21.48], [6.33, 11.24, 22.24], [2.22, 11.1, 10.98]]}, "run_times": ["search for forms and paths on the learned potential PET-MAD (143 atoms): 1,972 s on 16 vCPUs (AMD EPYC).", "r²SCAN relaxations of forms, paths and saddles in the DFT code, 10 runs (143 atoms): 13 to 150 s each on one H100.", "force constants on the learned potential PET-MAD, from which DFT's optimiser starts, 8 runs (143 atoms): 28 to 286 s each on 8 vCPUs (AMD EPYC, Intel Xeon).", "search for forms and paths on the learned potential PET-MAD, 10 runs (127 to 143 atoms): 3 to 210 s each on 8 vCPUs (AMD EPYC, Intel Xeon).", "r²SCAN single point, with a search for lower electronic states, in the DFT code, 25 runs (127 to 432 atoms): 33 to 190 s each on one H100.", "PBEsol stresses of the perfect crystal, for its lattice, in the DFT code (2 atoms): 5 s on 16 vCPUs (AMD EPYC).", "PBEsol single point, with a search for lower electronic states, in the DFT code, 10 runs (127 to 143 atoms): 19 to 29 s each on one H100.", "RPBE stresses of the perfect crystal, for its lattice, in the DFT code (2 atoms): 5 s on 16 vCPUs (AMD EPYC).", "RPBE single point, with a search for lower electronic states, in the DFT code, 10 runs (127 to 143 atoms): 19 to 34 s each on one H100.", "r²SCAN single point, with a search for lower electronic states, in the DFT code, 2 runs (128 to 144 atoms): 28 to 34 s each on one H200.", "PBEsol single point, with a search for lower electronic states, in the DFT code, 2 runs (128 to 144 atoms): 17 s each on one H200.", "RPBE single point, with a search for lower electronic states, in the DFT code, 2 runs (128 to 144 atoms): 17 to 19 s each on one H200.", "r²SCAN relaxations of forms, paths and saddles in the DFT code, 10 runs (127 atoms): 204 to 575 s each on 8 vCPUs (AMD EPYC, AMD EPYC 9755).", "r²SCAN relaxation (127 atoms): 112 s on 8 vCPUs (AMD EPYC).", "r²SCAN relaxation (431 atoms): 20 s on one H100."]}